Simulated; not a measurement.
{"material": "P-62m Pd₂Si(0001) on Pnma CaSc₂O₄(100)", "family": "metals on semiconductors and insulators", "design": {"substrate": "CaSc2O4", "film": "Pd2Si", "fit": 1}, "method": "One abrupt interface between two stoichiometric slabs in vacuum, at 0 K, with the film strained to the substrate. Indices are on the axes of each space group's standard setting. Each crystal was relaxed beforehand in r²SCAN+rVV10 in VASP. The learned potential PET-MAD ranked its faces and endings, and with D3 chose the arrangement, and but for magnetic metals and some other magnets set the film's thinning and inner displacements and each slab's far face, which DFT holds as they are. r²SCAN+rVV10 in our DFT code (PAW, 480 eV, dipole correction) relaxed up to 6 Å on each side of the interface, and the same atoms of each slab alone, for up to three pairs of endings. The values are those of the pair with the highest work of separation less the cost of its two cuts, which is the potential's less what the bare slabs gain in DFT. Band edges are those of the unstrained bulk crystals in HSE06, plus any spin–orbit shift from r²SCAN in VASP, lined up by the atoms' potentials in each slab's middle, and followed to the interface along any field there.", "check_against_measurements": {"summary": "The barriers were compared with published measurements on 249 pairs, whatever face was measured and with a pair's two barriers related by its measured gap, and were 0.45 eV off for electrons and 0.53 for holes (root mean square), with the largest misses on wide gaps. Their differences between two substrates under one metal beat predicting none, though for electrons only narrowly without the gaps of over 5 eV, but those between two metals on one substrate didn't: they were 0.44 eV off against 0.38, though 70% of those measured at 0.2 eV or more had the right sign. The works were compared with those of 62 pairs, mostly from liquid drops on ceramics or glass and then raised by 28% (the median by which the solid metals' calculated surface energies exceed their liquids' measured surface tensions), and were 0.76 J/m² too high on average, most of all on nitrides, SiC and diamond, and their differences were worse than predicting none (1.04 against 0.54 J/m²). The dipole is unchecked. Where two metals' barriers were calculated to differ by 0.65 eV or more, the measured difference was typically a third of that, so a ranking of metals is the calculation's, and may not hold in real contacts. The 25 electron barriers that were calculated at 0.6 eV or less, with 1.5 eV or more for holes, were 0.5 eV too low on average. About a fifth of the library was added after this comparison: most of its magnets, ordered alloys and semimetals, every crystal of over 24 atoms, and those with Pr, Nd or a noble gas. Eleven electron barriers with those metals, seven of them Cr's, were then 0.77 eV off, or 0.43 without Cr on BN, which was 2.2 eV too low. Three more were stopped unfinished.", "properties": {"electron barrier": {"bar": "missed, with an error in a change of substrate of 0.63 eV, against a bar of 0.40 and 1.31 for predicting no change", "least_change_taken_as_resolved": "0.65 eV"}, "hole barrier": {"bar": "missed, with an error in a change of substrate of 0.80 eV, against a bar of 0.40 and 1.71 for predicting no change", "least_change_taken_as_resolved": "0.8 eV"}}, "failed": {"a barrier's change between two metals on one substrate": "an error of 0.44 eV, against a bar of 0.40 and 0.38 for predicting no change", "work of separation": "an error in a change of 1.04 J/m², against a bar of 0.45 and 0.54 for predicting no change"}}, "known_limit": "Against measurements of liquid metals on crystals with a gap, this method's works of separation did worse than predicting no change. They are those of ideal, clean faces, and can be many times the measured ones, above all on diamond, SiC and nitrides.", "warnings": ["Only those faces of CaSc₂O₄ that have small cells were tried, so it may have one of lower energy.", "Nothing tests how far the two crystals would react in time, or whether this interface could be grown. Other faces, endings or oxygen contents can give very different values."], "caution": "Some of these results are doubtful; see the notes after them.", "substrate": {"formula": "CaSc2O4", "space_group": "Pnma", "lattice_lengths_A": [9.422, 3.139, 11.103], "face": "(100)", "cells_in_the_ending": 1, "outer_planes_before_relaxing": "Ca, O at 0.3 Å, O at 1.1 Å, Sc₂O at 1.6 Å (the cut goes through a plane of Ca₂, and leaves it partly filled, with Ca)", "on_the_relaxed_bare_face": "each element's outermost atom lies at a depth of 0.0 Å for Ca, 0.1 Å for O and 1.3 Å for Sc", "hse06_gap_eV": 5.2, "r2scan_rvv10_gap_without_spin_orbit_coupling_eV": 3.99, "spin_orbit_coupling_included": false, "bare_ionisation_energy_eV": 5.53, "bare_electron_affinity_eV": 0.33}, "film": {"formula": "Pd2Si", "space_group": "P-62m", "lattice_lengths_A": [6.466, 6.466, 3.492], "face": "(0001)", "cells_in_the_ending": 1, "outer_planes_before_relaxing": "Pd₃Si, Pd₃Si₂ at 1.7 Å", "on_the_relaxed_bare_face": "each element's outermost atom lies at a depth of 0.0 Å for Si and 0.1 Å for Pd", "note": "The lattice lengths are the unstrained crystal's, and the bare levels the strained film's.", "bare_work_function_eV": 4.67}, "fit": "2 cells of Pd₂Si(0001) on 2 of CaSc₂O₄(100), with [1-210] along [010], in 69.7 Å² and 184 atoms; the film is strained by −0.9% and −2.9% in the plane and +3.4% along its normal", "values": {"electron_barrier_eV": 2.38, "hole_barrier_eV": 2.81, "work_of_separation_J_per_m2": 1.1, "shortest_distance_across_A": 1.72, "interface_dipole_eV": 1.95}, "standard_errors": {}, "definitions": {"electron_barrier_eV": "The substrate's conduction edge less the Fermi level.", "hole_barrier_eV": "The Fermi level less the substrate's valence edge.", "work_of_separation_J_per_m2": "The energy to part the interface into two relaxed slabs, with the film still strained.", "shortest_distance_across_A": "The shortest distance between an atom of the substrate and one of the film.", "interface_dipole_eV": "How far joining raises the film's levels against the substrate's, from where a common vacuum level puts them."}, "search": ["the learned potential PET-MAD, with D3's dispersion, relaxed 32 placings of 2 pairs of endings, and has a work of separation of 1.28 J/m² for this one", "CaSc₂O₄ ends, before relaxing and in one cell of its face, in Ca, O at 0.3 Å, O at 1.1 Å, Sc₂O at 1.6 Å (the cut goes through a plane of Ca₂, and leaves it partly filled, with Ca)", "Pd₂Si ends, before relaxing and in one cell of its face, in Pd₃Si, Pd₃Si₂ at 1.7 Å"], "other_endings": ["in the same DFT with Pd₂Si ending in Pd₃Si₂, Pd₃Si at 1.7 Å, which ranks 0.06 J/m² behind: electron barrier 2.24 eV, hole barrier 2.96 eV, dipole +2.00 eV and work of separation 1.03 J/m², with a bare work function of 4.57 eV for Pd₂Si and Si–O nearest across (its joined cell's furthest atom, of Si, moved 0.95 Å)"], "bonding": "shortest distance across 1.72 Å (Si–O, the film's atom first); contacts within 1.17 times their covalent radii and 0.7 Å of both atoms' shortest: Si–O 1.4 per nm² at 1.72 Å, Pd–O 1.4 per nm² at 2.18 Å, Pd–Ca 4.3 per nm² at 2.64–3.20 Å, Pd–Sc 1.4 per nm² at 3.61 Å", "structure": {"cell_A": [[6.279, 0.0, 0.0], [0.0, 11.103, 0.0], [0.0, 0.0, 46.08]], "symbols": "Ca O O Sc O Sc O O Sc Sc O O O Ca Ca O O Sc O Sc O O Sc Sc O O O Ca Ca O O Sc O Sc O O Sc Sc O O O Ca Ca O O O Sc Sc O O Sc Sc O O O Ca Ca O O Sc O Sc O O Sc Sc O O O Ca Ca O O Sc O Sc O O Sc Sc O O O Ca Ca O O Sc O Sc O O Sc Sc O O O Ca Ca O O O Sc Sc O O Sc Sc O O O Ca Pd Pd Pd Si Si Pd Pd Pd Si Pd Pd Pd Si Si Pd Pd Pd Si Pd Pd Pd Si Si Pd Pd Pd Si Pd Pd Pd Si Si Pd Pd Pd Si Pd Pd Pd Si Si Pd Pd Pd Si Pd Pd Pd Si Si Pd Pd Pd Si Pd Pd Pd Si Si Pd Pd Pd Si Pd Pd Pd Si Si Pd Pd Pd Si", "substrate_atoms": 112, "positions_from_the_learned_potential_A": [[2.36, 9.28, 6.76], [0.79, 7.64, 6.9], [0.79, 10.88, 7.46], [2.35, 1.17, 8.16], [2.36, 4.76, 8.07], [2.35, 6.74, 8.06], [0.78, 2.29, 8.63], [2.36, 8.76, 9.02], [0.79, 4.31, 9.26], [0.79, 9.88, 9.61], [0.79, 6.43, 9.51], [2.36, 0.26, 9.94], [2.35, 3.62, 10.73], [0.78, 1.82, 11.1], [2.36, 7.18, 11.14], [0.78, 9.2, 11.52], [0.78, 5.81, 12.3], [2.35, 4.36, 12.72], [2.35, 0.84, 12.72], [2.35, 9.86, 12.8], [0.78, 3.15, 13.27], [2.35, 7.95, 13.67], [0.78, 1.25, 14.14], [0.78, 6.74, 14.22], [0.78, 10.26, 14.22], [2.35, 5.29, 14.64], [2.35, 1.92, 15.43], [0.78, 3.85, 15.77], [2.35, 9.4, 15.88], [0.78, 7.47, 16.22], [0.78, 10.84, 17.01], [2.35, 1.19, 17.43], [2.35, 4.71, 17.43], [2.35, 6.8, 17.51], [0.78, 2.4, 17.99], [2.35, 8.7, 18.38], [0.78, 4.31, 18.85], [0.78, 9.91, 18.94], [0.78, 6.4, 18.94], [2.35, 0.26, 19.35], [2.35, 3.63, 20.11], [0.79, 1.65, 20.46], [2.35, 7.34, 20.56], [0.79, 9.18, 20.94], [0.77, 5.81, 21.7], [2.36, 0.86, 22.16], [2.34, 4.35, 22.04], [2.37, 9.83, 22.4], [0.8, 3.17, 22.64], [2.35, 7.84, 23.02], [0.77, 1.16, 23.51], [0.78, 6.73, 23.53], [0.79, 10.29, 23.64], [2.33, 5.27, 24.01], [2.4, 1.9, 24.91], [0.69, 3.82, 24.9], [5.5, 9.28, 6.76], [3.93, 7.64, 6.9], [3.93, 10.88, 7.46], [5.49, 1.17, 8.16], [5.49, 4.76, 8.07], [5.49, 6.74, 8.06], [3.92, 2.29, 8.63], [5.5, 8.76, 9.02], [3.93, 4.31, 9.26], [3.93, 9.88, 9.61], [3.93, 6.43, 9.51], [5.49, 0.26, 9.94], [5.49, 3.62, 10.73], [3.92, 1.82, 11.1], [5.5, 7.18, 11.14], [3.92, 9.2, 11.52], [3.92, 5.81, 12.3], [5.49, 4.36, 12.72], [5.49, 0.84, 12.72], [5.49, 9.86, 12.8], [3.92, 3.15, 13.27], [5.49, 7.95, 13.67], [3.92, 1.25, 14.14], [3.92, 6.74, 14.22], [3.92, 10.26, 14.22], [5.49, 5.29, 14.64], [5.49, 1.92, 15.43], [3.92, 3.85, 15.77], [5.49, 9.4, 15.88], [3.92, 7.47, 16.22], [3.92, 10.84, 17.01], [5.49, 1.19, 17.43], [5.49, 4.71, 17.43], [5.49, 6.8, 17.51], [3.92, 2.4, 17.99], [5.49, 8.7, 18.38], [3.92, 4.31, 18.85], [3.92, 9.91, 18.94], [3.92, 6.4, 18.94], [5.49, 0.26, 19.35], [5.49, 3.62, 20.12], [3.92, 1.65, 20.46], [5.49, 7.33, 20.56], [3.93, 9.18, 20.94], [3.92, 5.81, 21.71], [5.52, 0.84, 22.12], [5.48, 4.34, 22.05], [5.51, 9.8, 22.38], [3.9, 3.16, 22.63], [5.49, 7.83, 23.01], [3.99, 1.16, 23.5], [3.92, 6.73, 23.54], [3.95, 10.29, 23.61], [5.47, 5.27, 24.01], [5.5, 2.06, 24.66], [3.9, 3.83, 24.89], [3.71, 3.26, 39.32], [4.31, 7.31, 39.32], [0.57, 5.81, 39.32], [6.02, 3.61, 39.05], [2.88, 5.45, 39.05], [4.77, 5.13, 37.52], [2.19, 7.31, 37.53], [1.64, 3.93, 37.52], [6.01, 7.31, 37.61], [3.7, 3.21, 35.75], [4.37, 7.31, 35.74], [0.56, 5.86, 35.75], [6.03, 3.62, 35.68], [2.89, 5.45, 35.68], [4.78, 5.1, 33.95], [2.22, 7.31, 33.95], [1.64, 3.96, 33.95], [6.02, 7.31, 33.95], [3.71, 3.2, 32.15], [4.37, 7.31, 32.15], [0.57, 5.86, 32.15], [6.03, 3.62, 32.15], [2.9, 5.45, 32.14], [4.75, 5.1, 30.36], [2.26, 7.39, 30.42], [1.62, 3.87, 30.34], [6.0, 7.39, 30.39], [3.83, 3.03, 28.53], [4.36, 7.47, 28.6], [0.58, 5.94, 28.75], [6.07, 3.64, 28.53], [2.95, 5.53, 28.77], [4.79, 5.25, 27.15], [2.24, 7.04, 26.8], [1.82, 4.08, 27.26], [6.09, 7.29, 26.72], [0.57, 8.81, 39.32], [1.17, 1.75, 39.32], [3.71, 0.26, 39.32], [2.88, 9.16, 39.05], [6.01, 11.0, 39.05], [1.64, 10.69, 37.52], [5.33, 1.76, 37.53], [4.77, 9.48, 37.52], [2.87, 1.76, 37.61], [0.56, 8.76, 35.75], [1.23, 1.76, 35.74], [3.7, 0.31, 35.75], [2.89, 9.17, 35.68], [6.03, 11.0, 35.68], [1.64, 10.66, 33.95], [5.36, 1.75, 33.95], [4.78, 9.51, 33.95], [2.88, 1.75, 33.95], [0.57, 8.76, 32.15], [1.23, 1.76, 32.15], [3.7, 0.3, 32.15], [2.89, 9.17, 32.15], [6.04, 11.0, 32.14], [1.55, 10.68, 30.36], [5.39, 1.62, 30.33], [4.82, 9.6, 30.37], [2.87, 1.68, 30.31], [0.6, 8.75, 28.54], [1.17, 1.7, 28.44], [3.56, 0.16, 28.48], [2.83, 9.11, 27.92], [5.94, 10.94, 28.41], [1.41, 10.62, 26.66], [5.17, 1.31, 26.65], [4.87, 9.42, 26.66], [2.72, 1.61, 26.57]], "relaxed_positions_A": [[2.36, 9.28, 6.76], [0.79, 7.64, 6.9], [0.79, 10.88, 7.46], [2.35, 1.17, 8.16], [2.36, 4.76, 8.07], [2.35, 6.74, 8.06], [0.78, 2.29, 8.63], [2.36, 8.76, 9.02], [0.79, 4.31, 9.26], [0.79, 9.88, 9.61], [0.79, 6.43, 9.51], [2.36, 0.26, 9.94], [2.35, 3.62, 10.73], [0.78, 1.82, 11.1], [2.36, 7.18, 11.14], [0.78, 9.2, 11.52], [0.78, 5.81, 12.3], [2.35, 4.36, 12.72], [2.35, 0.84, 12.72], [2.35, 9.86, 12.8], [0.78, 3.15, 13.27], [2.35, 7.95, 13.67], [0.78, 1.25, 14.14], [0.78, 6.74, 14.22], [0.78, 10.26, 14.22], [2.35, 5.29, 14.64], [2.35, 1.92, 15.43], [0.78, 3.85, 15.77], [2.35, 9.4, 15.88], [0.78, 7.47, 16.22], [0.78, 10.84, 17.01], [2.35, 1.19, 17.43], [2.35, 4.71, 17.43], [2.35, 6.8, 17.51], [0.78, 2.4, 17.99], [2.35, 8.7, 18.38], [0.78, 4.31, 18.85], [0.78, 9.91, 18.94], [0.78, 6.4, 18.94], [2.35, 0.26, 19.35], [2.35, 3.63, 20.11], [0.79, 1.65, 20.47], [2.35, 7.34, 20.56], [0.79, 9.19, 20.94], [0.78, 5.81, 21.71], [2.37, 0.86, 22.16], [2.35, 4.36, 22.04], [2.38, 9.83, 22.39], [0.8, 3.17, 22.64], [2.36, 7.84, 23.0], [0.78, 1.16, 23.51], [0.79, 6.74, 23.55], [0.8, 10.3, 23.63], [2.34, 5.27, 24.02], [2.41, 1.92, 24.94], [0.7, 3.83, 24.88], [5.5, 9.28, 6.76], [3.93, 7.64, 6.9], [3.93, 10.88, 7.46], [5.49, 1.17, 8.16], [5.49, 4.76, 8.07], [5.49, 6.74, 8.06], [3.92, 2.29, 8.63], [5.5, 8.76, 9.02], [3.93, 4.31, 9.26], [3.93, 9.88, 9.61], [3.93, 6.43, 9.51], [5.49, 0.26, 9.94], [5.49, 3.62, 10.73], [3.92, 1.82, 11.1], [5.5, 7.18, 11.14], [3.92, 9.2, 11.52], [3.92, 5.81, 12.3], [5.49, 4.36, 12.72], [5.49, 0.84, 12.72], [5.49, 9.86, 12.8], [3.92, 3.15, 13.27], [5.49, 7.95, 13.67], [3.92, 1.25, 14.14], [3.92, 6.74, 14.22], [3.92, 10.26, 14.22], [5.49, 5.29, 14.64], [5.49, 1.92, 15.43], [3.92, 3.85, 15.77], [5.49, 9.4, 15.88], [3.92, 7.47, 16.22], [3.92, 10.84, 17.01], [5.49, 1.19, 17.43], [5.49, 4.71, 17.43], [5.49, 6.8, 17.51], [3.92, 2.4, 17.99], [5.49, 8.7, 18.38], [3.92, 4.31, 18.85], [3.92, 9.91, 18.94], [3.92, 6.4, 18.94], [5.49, 0.26, 19.35], [5.49, 3.63, 20.12], [3.92, 1.65, 20.47], [5.49, 7.33, 20.55], [3.93, 9.19, 20.94], [3.93, 5.81, 21.71], [5.52, 0.84, 22.12], [5.49, 4.35, 22.05], [5.52, 9.8, 22.38], [3.91, 3.16, 22.63], [5.49, 7.83, 23.0], [3.99, 1.16, 23.5], [3.92, 6.73, 23.53], [3.96, 10.29, 23.6], [5.47, 5.27, 24.02], [5.51, 2.06, 24.68], [3.91, 3.83, 24.88], [3.69, 3.24, 39.37], [4.3, 7.29, 39.38], [0.55, 5.79, 39.37], [6.0, 3.6, 39.11], [2.86, 5.44, 39.1], [4.76, 5.12, 37.57], [2.18, 7.3, 37.59], [1.62, 3.92, 37.57], [5.99, 7.3, 37.66], [3.68, 3.19, 35.8], [4.35, 7.3, 35.8], [0.55, 5.84, 35.8], [6.01, 3.6, 35.73], [2.88, 5.44, 35.73], [4.76, 5.09, 34.0], [2.21, 7.29, 34.0], [1.62, 3.95, 34.0], [6.0, 7.29, 34.0], [3.69, 3.19, 32.2], [4.35, 7.3, 32.2], [0.55, 5.84, 32.2], [6.02, 3.6, 32.2], [2.88, 5.43, 32.2], [4.7, 5.12, 30.41], [2.24, 7.35, 30.45], [1.63, 3.87, 30.39], [6.0, 7.37, 30.43], [3.82, 3.04, 28.57], [4.35, 7.44, 28.66], [0.55, 5.91, 28.78], [6.05, 3.63, 28.57], [2.93, 5.51, 28.78], [4.75, 5.25, 27.15], [2.2, 7.08, 26.85], [1.8, 4.06, 27.27], [6.08, 7.29, 26.78], [0.55, 8.8, 39.37], [1.16, 1.74, 39.38], [3.69, 0.24, 39.37], [2.86, 9.15, 39.11], [6.0, 10.99, 39.1], [1.62, 10.67, 37.57], [5.32, 1.75, 37.59], [4.76, 9.47, 37.57], [2.85, 1.74, 37.66], [0.55, 8.75, 35.8], [1.21, 1.74, 35.8], [3.69, 0.29, 35.8], [2.87, 9.16, 35.73], [6.01, 10.99, 35.73], [1.62, 10.64, 34.0], [5.35, 1.74, 34.0], [4.76, 9.5, 34.0], [2.86, 1.74, 34.0], [0.55, 8.74, 32.2], [1.21, 1.74, 32.2], [3.69, 0.29, 32.2], [2.88, 9.16, 32.2], [6.02, 10.99, 32.2], [1.51, 10.69, 30.42], [5.35, 1.58, 30.39], [4.83, 9.58, 30.43], [2.84, 1.68, 30.36], [0.6, 8.75, 28.61], [1.15, 1.71, 28.48], [3.55, 0.16, 28.53], [2.84, 9.11, 28.0], [5.93, 10.95, 28.49], [1.42, 10.63, 26.74], [5.17, 1.32, 26.7], [4.87, 9.4, 26.72], [2.71, 1.61, 26.6]], "largest_force_eV_per_A": 0.029}, "notes_on_the_results": {"warnings": ["CaSc₂O₄'s bare levels, and so the dipole, are those of its partly filled plane, and may be far from a real surface's. So may the line-up, where the crystals hardly bond."]}, "run_times": ["structure search with the learned potential PET-MAD and D3 (184 atoms): 261 s on 16 vCPUs (Intel Xeon).", "r²SCAN+rVV10 potentials and edges of a bulk crystal in our DFT code (28 atoms): 17 s on 16 vCPUs (Intel Xeon).", "HSE06 band edges of a bulk crystal in our DFT code (28 atoms): 17 s on 60 vCPUs (AMD EPYC).", "r²SCAN+rVV10 relaxation of a slab in our DFT code, 5 runs (72 to 184 atoms): 82 to 1,002 s each on 16 vCPUs (AMD EPYC).", "r²SCAN+rVV10 single point of a slab in our DFT code, 2 runs (184 atoms): 453 to 819 s each on 60 vCPUs (AMD EPYC, Intel Xeon).", "r²SCAN+rVV10 single point of a slab in our DFT code, 3 runs (72 to 112 atoms): 133 to 154 s each on 16 vCPUs (AMD EPYC, Intel Xeon)."]}